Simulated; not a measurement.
{"series": "Vacancies, alone or with a guest, diffusing along the coincidence interface of Al3Sc(111) with two sheets of graphene", "what_changes": "the moving element", "about": "These values are gathered from the members' own records, and the series may have further members that aren't given here. A pair of members is compared in the methods that have both. The methods disagree on it if two put it in opposite orders, each by more than any stated margin, and it's otherwise too close to tell if one is within that margin. Signs are counted likewise. A percentage is null where the mean size is within the margin. Agreement between methods doesn't show that they're right.", "quantities": [{"quantity": "migration barrier in the easiest direction, in eV", "methods_and_checks": ["r²SCAN+rVV10 forms and saddles in the DFT code, from a learned potential's search, with the other methods as single points on those structures, scaled to their own lattices. They're at 0 K, with one defect in a small periodic cell. Each migration barrier counts from the lowest state in its own cell, so an interface that binds the mover can have a higher one than the crystal and still carry more. A migration barrier leaves out the cost of forming the defect. Antisites weren't sought beside a guest, while one of the host's own defects stands for any small group that was found with that atom less or more. Guests weren't tried inside the liner or cap. This sort missed its lab check, of activation energies along wires' interfaces. Differences between liners or caps were off by 0.39 eV, or 128% of their measured size. Real liners and caps are often amorphous, and ours are crystals."], "members": [{"member": "the Al vacancy", "r²SCAN+rVV10": 1.36, "rev-vdW-DF2": 1.09, "RPBE+D4": 1.3}, {"member": "S in place of Al, with one Al vacancy", "r²SCAN+rVV10": 1.56, "rev-vdW-DF2": 1.46, "RPBE+D4": 1.56}, {"member": "Cl in place of Al, with one Al vacancy", "note": "For Cl in place of Al, with one Al vacancy, at the interface: in this narrow cell it can travel through its periodic image, by a closed row of displaced atoms or by leaving a part of itself behind, which is no lone defect's route. Such forms, and the hops whose proposed paths do so, were set aside. For Cl in place of Al, with one Al vacancy, at the interface: in RPBE+D4, the point that the search took for its top along [10-1] lies under its lowest form or another point of that route, so no barrier is given, nor any value that this route might decide.", "r²SCAN+rVV10": 1.04, "rev-vdW-DF2": 0.84}, {"member": "the Sc vacancy", "note": "For the Sc vacancy, at the interface: in RPBE+D4, the point that the search took for its top along [10-1] lies under its lowest form or another point of that route, so no barrier is given, nor any value that this route might decide.", "r²SCAN+rVV10": 1.67, "rev-vdW-DF2": 1.65}], "agreement": {"margin": 0.05, "all methods": {"on_each_member's_sign": {"agree": 4, "disagree": 0}, "on_each_pair's_order": {"agree": 6, "disagree": 0}}, "rev-vdW-DF2 against r²SCAN+rVV10": {"on_each_member's_sign": {"agree": 4, "disagree": 0}, "on_each_pair's_order": {"agree": 6, "disagree": 0}, "mean_difference": -0.148, "mean_absolute_difference_as_percent_of_the_mean_size": 10.5, "mean_absolute_difference_in_changes_between_members_as_percent_of_their_mean_size": 40.7}, "RPBE+D4 against r²SCAN+rVV10": {"on_each_member's_sign": {"agree": 2, "disagree": 0}, "on_each_pair's_order": {"agree": 1, "disagree": 0}, "mean_difference": -0.03, "mean_absolute_difference_as_percent_of_the_mean_size": 2.1, "mean_absolute_difference_in_changes_between_members_as_percent_of_their_mean_size": 30.0}}}, {"quantity": "segregation energy of the lowest state, in eV (negative where it's bound)", "methods_and_checks": ["r²SCAN+rVV10 forms and saddles in the DFT code, from a learned potential's search, with the other methods as single points on those structures, scaled to their own lattices. They're at 0 K, with one defect in a small periodic cell. Each migration barrier counts from the lowest state in its own cell, so an interface that binds the mover can have a higher one than the crystal and still carry more. A migration barrier leaves out the cost of forming the defect. Antisites weren't sought beside a guest, while one of the host's own defects stands for any small group that was found with that atom less or more. Guests weren't tried inside the liner or cap. This sort missed its lab check, of activation energies along wires' interfaces. Differences between liners or caps were off by 0.39 eV, or 128% of their measured size. Real liners and caps are often amorphous, and ours are crystals. "], "members": [{"member": "the Al vacancy", "r²SCAN+rVV10": -0.31, "rev-vdW-DF2": -0.14, "RPBE+D4": -0.48}, {"member": "S in place of Al, with one Al vacancy", "r²SCAN+rVV10": -2.19, "rev-vdW-DF2": -1.72, "RPBE+D4": -2.14}, {"member": "Cl in place of Al, with one Al vacancy", "note": "For Cl in place of Al, with one Al vacancy, at the interface: in this narrow cell it can travel through its periodic image, by a closed row of displaced atoms or by leaving a part of itself behind, which is no lone defect's route. Such forms, and the hops whose proposed paths do so, were set aside. For Cl in place of Al, with one Al vacancy, at the interface: in RPBE+D4, the point that the search took for its top along [10-1] lies under its lowest form or another point of that route, so no barrier is given, nor any value that this route might decide.", "r²SCAN+rVV10": -2.66, "rev-vdW-DF2": -2.11, "RPBE+D4": -2.81}, {"member": "the Sc vacancy", "note": "For the Sc vacancy, at the interface: in RPBE+D4, the point that the search took for its top along [10-1] lies under its lowest form or another point of that route, so no barrier is given, nor any value that this route might decide.", "r²SCAN+rVV10": 0.0, "rev-vdW-DF2": 0.02, "RPBE+D4": 0.0}], "agreement": {"margin": 0.05, "all methods": {"on_each_member's_sign": {"agree": 3, "disagree": 0, "too_close_to_tell": 1}, "on_each_pair's_order": {"agree": 6, "disagree": 0}}, "rev-vdW-DF2 against r²SCAN+rVV10": {"on_each_member's_sign": {"agree": 3, "disagree": 0, "too_close_to_tell": 1}, "on_each_pair's_order": {"agree": 6, "disagree": 0}, "mean_difference": 0.303, "mean_absolute_difference_as_percent_of_the_mean_size": 23.4, "mean_absolute_difference_in_changes_between_members_as_percent_of_their_mean_size": 19.2}, "RPBE+D4 against r²SCAN+rVV10": {"on_each_member's_sign": {"agree": 3, "disagree": 0, "too_close_to_tell": 1}, "on_each_pair's_order": {"agree": 6, "disagree": 0}, "mean_difference": -0.0675, "mean_absolute_difference_as_percent_of_the_mean_size": 7.2, "mean_absolute_difference_in_changes_between_members_as_percent_of_their_mean_size": 8.2}}}, {"quantity": "migration barrier in the easiest direction less the perfect crystal's, in eV", "methods_and_checks": ["r²SCAN+rVV10 forms and saddles in the DFT code, from a learned potential's search, with the other methods as single points on those structures, scaled to their own lattices. They're at 0 K, with one defect in a small periodic cell. Each migration barrier counts from the lowest state in its own cell, so an interface that binds the mover can have a higher one than the crystal and still carry more. A migration barrier leaves out the cost of forming the defect. Antisites weren't sought beside a guest, while one of the host's own defects stands for any small group that was found with that atom less or more. Guests weren't tried inside the liner or cap. This sort missed its lab check, of activation energies along wires' interfaces. Differences between liners or caps were off by 0.39 eV, or 128% of their measured size. Real liners and caps are often amorphous, and ours are crystals."], "members": [{"member": "the Al vacancy", "r²SCAN+rVV10": 0.31, "rev-vdW-DF2": 0.18, "RPBE+D4": 0.29}, {"member": "S in place of Al, with one Al vacancy", "r²SCAN+rVV10": 0.15, "rev-vdW-DF2": 0.22, "RPBE+D4": 0.17}, {"member": "Cl in place of Al, with one Al vacancy", "note": "For Cl in place of Al, with one Al vacancy, at the interface: in this narrow cell it can travel through its periodic image, by a closed row of displaced atoms or by leaving a part of itself behind, which is no lone defect's route. Such forms, and the hops whose proposed paths do so, were set aside. For Cl in place of Al, with one Al vacancy, at the interface: in RPBE+D4, the point that the search took for its top along [10-1] lies under its lowest form or another point of that route, so no barrier is given, nor any value that this route might decide.", "r²SCAN+rVV10": -0.56, "rev-vdW-DF2": -0.58}, {"member": "the Sc vacancy", "note": "For the Sc vacancy, at the interface: in RPBE+D4, the point that the search took for its top along [10-1] lies under its lowest form or another point of that route, so no barrier is given, nor any value that this route might decide.", "r²SCAN+rVV10": -2.22, "rev-vdW-DF2": -1.74}], "agreement": {"margin": 0.05, "all methods": {"on_each_member's_sign": {"agree": 4, "disagree": 0}, "on_each_pair's_order": {"agree": 5, "disagree": 0, "too_close_to_tell": 1}}, "rev-vdW-DF2 against r²SCAN+rVV10": {"on_each_member's_sign": {"agree": 4, "disagree": 0}, "on_each_pair's_order": {"agree": 5, "disagree": 0, "too_close_to_tell": 1}, "mean_difference": 0.1, "mean_absolute_difference_as_percent_of_the_mean_size": 21.6, "mean_absolute_difference_in_changes_between_members_as_percent_of_their_mean_size": 23.1}, "RPBE+D4 against r²SCAN+rVV10": {"on_each_member's_sign": {"agree": 2, "disagree": 0}, "on_each_pair's_order": {"agree": 1, "disagree": 0}, "mean_difference": 0.0, "mean_absolute_difference_as_percent_of_the_mean_size": 8.7, "mean_absolute_difference_in_changes_between_members_as_percent_of_their_mean_size": 25.0}}}, {"quantity": "activation energy of that mover's dilute flux in the easiest direction less the perfect crystal's, in eV (with the segregation energy counted)", "methods_and_checks": ["r²SCAN+rVV10 forms and saddles in the DFT code, from a learned potential's search, with the other methods as single points on those structures, scaled to their own lattices. They're at 0 K, with one defect in a small periodic cell. Each migration barrier counts from the lowest state in its own cell, so an interface that binds the mover can have a higher one than the crystal and still carry more. A migration barrier leaves out the cost of forming the defect. Antisites weren't sought beside a guest, while one of the host's own defects stands for any small group that was found with that atom less or more. Guests weren't tried inside the liner or cap. This sort missed its lab check, of activation energies along wires' interfaces. Differences between liners or caps were off by 0.39 eV, or 128% of their measured size. Real liners and caps are often amorphous, and ours are crystals. "], "members": [{"member": "the Al vacancy", "r²SCAN+rVV10": -0.01, "rev-vdW-DF2": 0.04, "RPBE+D4": -0.19}, {"member": "S in place of Al, with one Al vacancy", "r²SCAN+rVV10": -2.05, "rev-vdW-DF2": -1.5, "RPBE+D4": -1.96}, {"member": "Cl in place of Al, with one Al vacancy", "note": "For Cl in place of Al, with one Al vacancy, at the interface: in this narrow cell it can travel through its periodic image, by a closed row of displaced atoms or by leaving a part of itself behind, which is no lone defect's route. Such forms, and the hops whose proposed paths do so, were set aside. For Cl in place of Al, with one Al vacancy, at the interface: in RPBE+D4, the point that the search took for its top along [10-1] lies under its lowest form or another point of that route, so no barrier is given, nor any value that this route might decide.", "r²SCAN+rVV10": -3.22, "rev-vdW-DF2": -2.69}, {"member": "the Sc vacancy", "note": "For the Sc vacancy, at the interface: in RPBE+D4, the point that the search took for its top along [10-1] lies under its lowest form or another point of that route, so no barrier is given, nor any value that this route might decide.", "r²SCAN+rVV10": -2.22, "rev-vdW-DF2": -1.72}], "agreement": {"margin": 0.05, "all methods": {"on_each_member's_sign": {"agree": 3, "disagree": 0, "too_close_to_tell": 1}, "on_each_pair's_order": {"agree": 6, "disagree": 0}}, "rev-vdW-DF2 against r²SCAN+rVV10": {"on_each_member's_sign": {"agree": 3, "disagree": 0, "too_close_to_tell": 1}, "on_each_pair's_order": {"agree": 6, "disagree": 0}, "mean_difference": 0.408, "mean_absolute_difference_as_percent_of_the_mean_size": 21.7, "mean_absolute_difference_in_changes_between_members_as_percent_of_their_mean_size": 15.6}, "RPBE+D4 against r²SCAN+rVV10": {"on_each_member's_sign": {"agree": 1, "disagree": 0, "too_close_to_tell": 1}, "on_each_pair's_order": {"agree": 1, "disagree": 0}, "mean_difference": -0.045, "mean_absolute_difference_as_percent_of_the_mean_size": 13.1, "mean_absolute_difference_in_changes_between_members_as_percent_of_their_mean_size": 13.2}}}]}